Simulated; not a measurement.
{"reaction": "Ir(Me-amd)(CO)2 + CH3 → Ir(CH3NC(CH3)NCH2)(CO)2 + CH4", "what": "Abstraction in the gas: CH3 takes H from C.", "abbreviations": {"Me-amd": "N,N'-dimethylacetamidinate, C4H9N2"}, "about": "One reaction of two uncharged molecules in the gas. The first is a precursor for atomic layer or chemical vapour deposition, a fragment of one or the product of its earlier exchanges, and the other a co-reactant, etchant, by-product or radical that it may meet. Such reactions run where doses overlap, and are only analogues of those on a surface. The reaction was listed by rule, so the same pair may react faster in another way, and its molecules may never have been made. Each is taken as a monomer, though some, such as BH3 and many of Al's, dimerise. Formulas show which atoms are joined, and no multiple bonds.", "method": {"program": "PySCF 2.15.1, in Gaussian basis sets with density fitting. Elements beyond Kr have scalar-relativistic core potentials, and lighter ones no relativity.", "search": "The learned potential OrbMol-v2 searched each molecule's shapes, conformers and spins. It sought the path from random guesses with the bonds half made, and by drawing the free molecules together, and followed each saddle down on both sides. Isomers of one complex are taken to interconvert freely.", "structures": "The lowest few forms of each molecule and the lowest path's saddles were relaxed in ωB97X-D3(BJ), in def2-TZVP with def2-SVP on C and H. So were that path's intermediates, and the reactants' complex and the deepest one where the potential binds them by over 34 kJ/mol, in one whole spin. That functional also gave the harmonic vibrations (by finite differences), the dipoles, the Mayer bond orders and the Hirshfeld charges, whose free atoms are spherical, spin-restricted Hartree–Fock ones.", "energies": "Single points on those structures in def2-TZVPD, with no counterpoise correction. ωB97M-V is the main method, and each molecule has the spin that is lowest in it. Open shells are unrestricted, and so is a singlet saddle, pair's complex or molecule with a partly filled d shell, where ωB97X-D3(BJ) finds that lower. Those states were tested for stability only in that functional, from which the others start. The d⁰ molecules of Cr, Ru and Os were tested too, unless a doubt says otherwise, but are taken as open shells only where all four functionals prefer that by 8 kJ/mol or more, since exact exchange favours it. Other singlet molecules are restricted and untested. r²SCAN has no exact exchange, and usually puts barriers too low. Spin–orbit coupling is left out, but for the levels of free O, OH and halogen atoms, which are from separate first-order PBE0 runs in our DFT code.", "thermal_terms": "Ideal gases at 1 bar, of rigid rotors with unscaled harmonic vibrations, each in one conformer. The entropy of modes under about 100 cm⁻¹ is damped by Grimme's formula. All the methods share these terms.", "rates": "Transition-state theory from the free reactants over each saddle, with Eckart's tunnelling. That is in series with their meeting, as hard spheres 5 Å across, and with the products' parting, by detailed balance with such a meeting (or for a single product, with its falling apart at kT/h). They're forward rates, in the limit of high pressure, with any complex in a steady state. An error of 10 kJ/mol changes one eightfold at 300 °C. The shared entropies' error can be tenfold too, and isn't in the spread."}, "known_errors": ["Against measurements on small molecules, ωB97M-V missed three of our five marks. Its reaction enthalpies are off by 7 kJ/mol on average (8%) in 27 cases with no transition metal, which passed, and by 20 (24%) in 14 with one, which missed. Its 16 rates of abstraction are off threefold on average, which passed. Its 12 other rates are off twentyfold, and their changes between like cases by 106%, which missed. The worst are its only two of transition metals: Ti(NMe2)4 with NH3 is ten million times too slow, for no known reason, and Fe(CO)4 with H2, which changes spin, 20,000 times too fast. Its 20 activation energies are off by 7 kJ/mol (42%), which missed. In that order CCSD(T), which lacks that Ti case, is off by 6%, 16%, elevenfold, eightfold and 21%. Four more cases have no calculated rate. Nearly all the rates are of silanes and germanes, and none is of Mo, W, Ru, Rh or Ir, nor of an exchange between centres, a silylation, an addition to an oxo or a transfer of O.", "In 47 random cases with a rate, most of them small, a separate search from other random starts gave one over ten times higher in 1 (2%), by 300,000 times, and over ten times lower in 2.", "DFT refines only the potential's lowest saddle for a stage, unless that fails. "], "molecules": {"Ir(Me-amd)(CO)2": {"spin": "singlet", "reacting_bonds": ["C–H 1.10 Å, order 0.95"], "charges_e": ["Ir +0.06", "C -0.07"], "dipole_D": 4.9, "symmetry_number": 1}, "CH3": {"spin": "doublet", "dipole_D": 0.0, "symmetry_number": 6}, "Ir(CH3NC(CH3)NCH2)(CO)2": {"search": "This form is from a further search, which started from a like molecule's form. It's 3 kJ/mol under the first search's in ωB97M-V, from which the path was sought.", "spin": "doublet", "charges_e": ["Ir +0.07"], "dipole_D": 4.16, "symmetry_number": 1}, "CH4": {"spin": "singlet", "reacting_bonds": ["C–H 1.10 Å, order 1.00"], "dipole_D": 0.0, "symmetry_number": 12}}, "reaction_enthalpy_at_298_K_kJ_mol": {"ωB97M-V": -77.9, "PW6B95-D3(BJ)": -88.6, "PBE0-D3(BJ)": -81.6, "r²SCAN-D4": -80.6, "range": "10.7 kJ/mol, 13% of their mean size", "signs": "agree"}, "of_which_zero_point_kJ_mol": 4.6, "reaction_entropy_at_298_K_J_mol_K": -16.5, "ωB97M-V_reaction_free_energy_at_1_bar_kJ_mol": {"100 °C": -72.2, "200 °C": -71.3, "300 °C": -70.4, "400 °C": -69.6}, "paths": [{"whole_spin": "doublet", "tries": 208, "path": "The lowest found. A lower one may exist.", "stages": [{"saddle_between": "the reactants' complex and the products' complex, by descents on the potential, whose saddle is like this one", "imaginary_mode_cm-1": "1561i", "enthalpy_over_the_free_reactants_at_298_K_kJ_mol": {"ωB97M-V": 32.6, "PW6B95-D3(BJ)": 19.7, "PBE0-D3(BJ)": 14.6, "r²SCAN-D4": 13.3, "range": "19.3 kJ/mol, 96% of their mean size", "signs": "agree"}, "of_which_zero_point_kJ_mol": -2.2, "entropy_at_298_K_J_mol_K": -133.5, "parting": ["C–H 1.27 Å, order 0.61"], "forming": ["C–H 1.46 Å, order 0.43"], "charge_on_the_first_reactants_atoms_e": 0.03, "spin_on_them": 0.44, "structure_Å": "Ir 0.00 0.00 0.00; C -1.18 -2.01 2.34; H -1.19 -1.98 3.44; H -0.95 -3.04 2.02; H -2.20 -1.78 1.99; N -0.27 -1.04 1.79; C 0.99 -0.86 2.17; C 1.69 -1.56 3.30; H 2.17 -0.82 3.96; H 2.48 -2.21 2.89; H 0.99 -2.17 3.89; N 1.57 0.05 1.38; C 2.96 0.31 1.35; H 3.18 1.24 0.81; H 3.44 0.30 2.33; H 3.54 -0.60 0.68; C -1.58 -0.31 -0.92; O -2.57 -0.54 -1.45; C 0.66 1.01 -1.41; O 1.11 1.63 -2.26; C 4.02 -1.72 -0.12; H 4.84 -1.29 -0.73; H 3.13 -1.99 -0.69; H 4.35 -2.48 0.60"}], "lowest_complexes_found": [{"what": "the reactants' complex", "enthalpy_over_the_free_reactants_at_298_K_kJ_mol": {"ωB97M-V": -6.6, "PW6B95-D3(BJ)": -6.4, "PBE0-D3(BJ)": -7.2, "r²SCAN-D4": -6.0, "range": "1.2 kJ/mol, of values near zero", "signs": "agree"}, "entropy_at_298_K_J_mol_K": -95.7, "parting": ["C–H 1.11 Å, order 0.95"], "forming": ["C–H 3.29 Å, order 0.00"], "charge_on_the_first_reactants_atoms_e": 0.0, "spin_on_them": 0.03}]}], "rates": {"°C": [100, 200, 300, 400], "log10_rate_constant_cm3_per_molecule_and_s": {"ωB97M-V": [-17.3, -16.5, -15.9, -15.4], "PW6B95-D3(BJ)": [-15.6, -15.1, -14.8, -14.5], "PBE0-D3(BJ)": [-14.9, -14.6, -14.3, -14.1], "r²SCAN-D4": [-14.7, -14.4, -14.2, -14.0], "range": [2.6, 2.1, 1.7, 1.4]}, "ωB97M-V_log10_chance_per_collision": [-8.0, -7.3, -6.8, -6.3], "ωB97M-V_limited_at_300_°C_by": "a saddle", "ωB97M-V_tunnelling_factor_at_the_highest_saddle": [5.5, 2.8, 2.0, 1.6]}, "run_times": ["search over shapes, conformers and spins, with the learned potential OrbMol-v2, 4 runs (4 to 20 atoms): 9 to 117 s each on 4 vCPUs (AMD EPYC, Intel Xeon).", "ωB97X-D3(BJ) relaxations and vibrations, and single points in four functionals, in PySCF, 2 runs (19 to 20 atoms): 1,633 to 2,813 s each on 16 vCPUs (AMD EPYC).", "ωB97X-D3(BJ) relaxations and vibrations, and single points in four functionals, in PySCF, 2 runs (4 to 5 atoms): 15 to 17 s each on 4 vCPUs (AMD EPYC).", "ωB97X-D3(BJ) relaxations and vibrations, and single points in four functionals, in PySCF (19 atoms): 4,396 s on 8 vCPUs (AMD EPYC).", "search for a reaction's path, with the learned potential OrbMol-v2, 2 runs (24 atoms): 764 to 930 s each on 16 vCPUs (AMD EPYC).", "ωB97X-D3(BJ) saddle search and vibrations, and single points in four functionals, in PySCF (24 atoms): 2,253 s on 16 vCPUs (AMD EPYC).", "ωB97X-D3(BJ) relaxation of a complex, its vibrations, and single points in four functionals, in PySCF (24 atoms): 2,907 s on 16 vCPUs (AMD EPYC)."]}